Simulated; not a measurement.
{"subject": "Diffusion of C as an interstitial along the coincidence interface of Si-terminated CoSi2(111) with N-terminated WC-type TaN(0001)", "series": ["Interstitials diffusing along the coincidence interface of Si-terminated CoSi2(111) with N-terminated WC-type TaN(0001), in which the moving element changes", "Diffusion of C as an interstitial along interfaces of CoSi2 (fluorite), in which the liner or cap changes"], "method": "Plane-wave PAW r²SCAN, at a cutoff of 510 eV, with no spin–orbit coupling, zero-point energy, tunnelling or entropy. The periodic cell has 189 sites and one defect, 9.9 Å from its images. Its size is fixed, as are the atoms at its second interface, 15.2 Å away through the CoSi2 and 9.9 Å on the other side. The perfect crystal's cell has 96 sites, and meshes that are about as dense. A learned potential proposed the defect's forms and the hops between them, some of several atoms at once, from 4.5 Å into the CoSi2, where heights are negative, to 1.0 Å beyond the interface. The guest wasn't tried on the sites of the TaN or inside that, where it may lie lower. An optimiser of ours then relaxed on r²SCAN's forces the forms that might be lowest, and the forms and saddles of the lowest routes, aiming at 0.03 eV/Å, on 4 k-points and with a Gaussian smearing of 0.25 eV. Those runs had no spin. For some lesser hop it found only a path that stays under the route's top, and no saddle. Hops in which atoms pass from site to site in a ring round the cell, or that take an antisite about half its width from the rest of the defect, were left out. Each relaxed hop was traced from end to end, in steps that move no atom by more than about 1 Å, so a short one may have no points but its ends and its top. No frequencies were calculated. Each energy is a single point on 28 k-points, with a search for lower electronic states, extrapolated from a smearing of 0.15 eV. There the program solves a few k-points and interpolates to the rest, and the search's trials take a coarser mesh. The other methods are such single points on r²SCAN's deciding structures, on 28 k-points, scaled to their own volume of CoSi2: PBEsol (480 eV, lengths × 0.9993) and RPBE (480 eV, lengths × 1.0144). Lengths, charges and moments are r²SCAN's. A route is a chain of hops that carries C on without end, at least partly along the named direction, and its migration barrier is its highest point over that defect's lowest form. Each migration barrier counts from the lowest state in its own cell, so where the interface binds the mover it can have a higher one than the crystal and still carry more.", "known_errors": "In random cases without a gap, a second search, twice as hard and on another potential, changed the easiest direction's value by 0.03 eV on average (2% of the mean value), and by over 0.1 eV in 4 of 32, and the other direction's by 0.02 eV on average (1% of the mean value), and by over 0.1 eV in 3 of 32. In tests, mostly of metals' grain boundaries, a new search in a cell of about twice the area changed the easiest direction's value by 0.15 eV on average (8% of the mean value), and by over 0.1 eV in 7 of 12, and the other direction's by 0.13 eV on average (6% of the mean value), and by over 0.1 eV in 3 of 11. One ordered boundary or interface at 0 K isn't a real one, which is more disordered and has many routes. ", "lab_check": "This sort missed its lab check, of activation energies along wires' interfaces. Differences between liners or caps were off by 0.39 eV, or 128% of their measured size. Real liners and caps are often amorphous, and ours are crystals.", "clean_interface": {"method": "r²SCAN", "surface_cells_of_wire_and_partner": [7, 12], "angle_between_their_shortest_lattice_vectors_deg": 10.9, "wire_strain_percent": 0, "partner_principal_strains_percent": [-2.2, -2.2], "wire_thickness_A": 15.2, "partner_thickness_A": 9.9, "wire_atoms_in_a_full_layer": 21, "wire_atoms_added_at_the_interface": 0, "wires_outer_layers": [{"atoms": 21, "spacing_from_the_partners_first_layer_A": 2.14}], "pairs_across_the_interface": {"Co-N": {"shortest_A": 2.03, "within_2.36_A": {"pairs_per_nm2": 7.0, "mean_A": 2.12}}, "Co-Ta": {"shortest_A": 3.08, "within_3.55_A": {"pairs_per_nm2": 3.5, "mean_A": 3.29}}, "Si-N": {"shortest_A": 1.7, "within_2.18_A": {"pairs_per_nm2": 14.0, "mean_A": 1.8}}, "Si-Ta": {"shortest_A": 2.53, "within_3.37_A": {"pairs_per_nm2": 12.8, "mean_A": 3.0}}}, "a_layer_of_the_wire": "It has 3 planes, over which its values are means. The outermost plane is 1.38 Å from the partner's first layer.", "work_of_parting_one_layer_within_the_wire_J_m2": 3.07, "found_by": "learned potentials' searches over translations and the number of the wire's formula units, with the lowest forms relaxed in r²SCAN. The orientation and termination were chosen, and the interface was kept sharp."}, "doubts": ["Some of these results are doubtful; see the notes after them."], "in_the_perfect_crystal": [{"defect": "C as an interstitial", "searched": {"PET-MAD": {"starts": 29, "forms": 5, "paths": 124}, "r²SCAN": {"forms": 5, "paths": 1, "further_tops_looked_at": 5}}, "forms": [{"form": "A", "C": {"neighbours_A": {"Si": [2.11, 2.12, 2.13, 2.13, 2.23, 2.57, 2.57, 2.63]}, "next_atom_beyond_those_A": 3.49, "Voronoi_volume_A3": 10.4, "Bader_charge_e": -2.27}, "antisites": ["C on Co"], "atoms_between_sites": ["Co"], "host_atoms_well_off_their_sites": 1, "over_the_lowest_form_eV": {"r²SCAN": 0.0}}, {"form": "B", "C": {"neighbours_A": {"Si": [1.74, 1.74], "Co": [1.81, 1.82]}, "next_atom_beyond_those_A": 3.02, "Voronoi_volume_A3": 10.2, "Bader_charge_e": -2.05}, "over_the_lowest_form_eV": {"r²SCAN": 0.9}}, {"form": "C", "C": {"neighbours_A": {"Si": [1.75, 2.14, 2.31, 2.33], "Co": [2.04, 2.04, 2.1]}, "next_atom_beyond_those_A": 2.87, "Voronoi_volume_A3": 9.1, "Bader_charge_e": -1.87}, "over_the_lowest_form_eV": {"r²SCAN": 1.46}}], "main_hops": [{"hop": 1, "between_forms": ["B", "C"], "atoms_that_move_A": [["C", 1.1]], "C_at_the_top": {"neighbours_A": {"Si": [1.73, 1.97, 2.09], "Co": [1.87, 2.25]}, "next_atom_beyond_those_A": 2.53, "Voronoi_volume_A3": 10.1, "Bader_charge_e": -2.06}, "top_over_its_two_ends_eV": {"r²SCAN": [0.62, 0.06]}, "top_over_the_lowest_form_eV": {"r²SCAN": 1.52}}], "lowest_route_in_any_direction": {"hops_in_a_repeat": 4, "repeat_A": 3.76, "highest_hop": 1, "migration_barrier_eV": {"r²SCAN": 1.52, "PBEsol": 1.54, "RPBE": 1.18}}}], "at_the_interface": [{"defect": "C as an interstitial", "searched": {"PET-MAD": {"starts": 209, "forms": 195, "paths": 396}, "r²SCAN": {"forms": 22, "paths": 19, "further_tops_looked_at": 17}}, "forms": [{"form": "A", "C": {"height_A": -0.53, "neighbours_A": {"N": [1.4]}, "next_atom_beyond_those_A": 1.85, "Voronoi_volume_A3": 8.0, "Bader_charge_e": -1.14}, "over_the_lowest_form_eV": {"r²SCAN": 0.0}}, {"form": "B", "C": {"height_A": -0.54, "neighbours_A": {"N": [1.4]}, "next_atom_beyond_those_A": 1.85, "Voronoi_volume_A3": 8.0, "Bader_charge_e": -1.14}, "atoms_between_sites": ["C", "Co", "Co", "Si", "Si", "Si"], "host_atoms_well_off_their_sites": 5, "over_the_lowest_form_eV": {"r²SCAN": 0.05}}, {"form": "C", "C": {"height_A": -0.52, "neighbours_A": {"N": [1.33]}, "next_atom_beyond_those_A": 1.85, "Voronoi_volume_A3": 9.2, "Bader_charge_e": -0.31}, "atoms_between_sites": ["C", "Co", "Si"], "host_atoms_well_off_their_sites": 2, "over_the_lowest_form_eV": {"r²SCAN": 1.65}}, {"form": "D", "C": {"height_A": -1.8, "neighbours_A": {"Si": [1.92, 1.92, 1.97, 2.04], "Co": [2.2]}, "next_atom_beyond_those_A": 2.74, "Voronoi_volume_A3": 9.9, "Bader_charge_e": -2.57, "moment_muB": 0.0}, "atoms_between_sites": ["C", "Co", "Si", "Si", "Si"], "host_atoms_well_off_their_sites": 3, "over_the_lowest_form_eV": {"r²SCAN": 1.83}}, {"form": "E", "C": {"height_A": -1.73, "neighbours_A": {"Si": [1.76, 2.04, 2.06], "Co": [2.13, 2.15, 2.16]}, "next_atom_beyond_those_A": 2.68, "Voronoi_volume_A3": 9.5, "Bader_charge_e": -2.13}, "atoms_between_sites": ["C", "Co", "Co", "Si", "Si", "Si", "Si"], "host_atoms_well_off_their_sites": 6, "over_the_lowest_form_eV": {"r²SCAN": 2.26}}, {"form": "F", "C": {"height_A": -1.7, "neighbours_A": {"Si": [1.77, 1.99, 2.01], "Co": [2.06, 2.2, 2.33]}, "next_atom_beyond_those_A": 2.73, "Voronoi_volume_A3": 9.7, "Bader_charge_e": -2.14}, "atoms_between_sites": ["C", "Co", "Si", "Si", "Si", "Si"], "host_atoms_well_off_their_sites": 5, "over_the_lowest_form_eV": {"r²SCAN": 2.44}}, {"form": "G", "C": {"height_A": -0.38, "neighbours_A": {"N": [1.29], "Co": [1.75], "Si": [1.87]}, "next_atom_beyond_those_A": 2.59, "Voronoi_volume_A3": 8.7, "Bader_charge_e": -0.19}, "atoms_between_sites": ["C", "Co", "Si"], "host_atoms_well_off_their_sites": 1, "over_the_lowest_form_eV": {"r²SCAN": 2.68}}, {"form": "H", "C": {"height_A": -0.48, "neighbours_A": {"N": [1.32]}, "next_atom_beyond_those_A": 1.79, "Voronoi_volume_A3": 8.9, "Bader_charge_e": -0.22}, "atoms_between_sites": ["C", "Co", "Si"], "host_atoms_well_off_their_sites": 2, "over_the_lowest_form_eV": {"r²SCAN": 2.79}}], "main_hops": [{"hop": 1, "between_forms": ["C", "H"], "atoms_that_move_A": [["Co", 1.22]], "Co_at_the_top": {"height_A": -1.92, "neighbours_A": {"C": [1.79]}, "next_atom_beyond_those_A": 2.16, "Voronoi_volume_A3": 11.5, "Bader_charge_e": -0.4}, "top": "Its higher end, as no barrier was found between the two.", "top_over_its_two_ends_eV": {"r²SCAN": [1.14, 0.0]}, "top_over_the_lowest_form_eV": {"r²SCAN": 2.79}}, {"hop": 2, "between_forms": ["F", "E"], "atoms_that_move_A": [["Si", 1.28]], "Si_at_the_top": {"height_A": -0.13, "neighbours_A": {"N": [1.67, 1.68], "C": [1.72]}, "next_atom_beyond_those_A": 2.45, "Voronoi_volume_A3": 8.7, "Bader_charge_e": 2.95}, "top_over_its_two_ends_eV": {"r²SCAN": [0.39, 0.56]}, "top_over_the_lowest_form_eV": {"r²SCAN": 2.83}}, {"hop": 3, "between_forms": ["G", "H"], "atoms_that_move_A": [["Co", 0.75]], "Co_at_the_top": {"height_A": -1.9, "neighbours_A": {"C": [1.77]}, "next_atom_beyond_those_A": 2.13, "Voronoi_volume_A3": 11.4, "Bader_charge_e": -0.54}, "top_over_its_two_ends_eV": {"r²SCAN": [0.17, 0.06]}, "top_over_the_lowest_form_eV": {"r²SCAN": 2.85}}, {"hop": 4, "between_forms": ["G", "D"], "atoms_that_move_A": [["C", 1.74], ["Co", 1.3], ["Si", 0.85]], "C_at_the_top": {"height_A": -1.09, "neighbours_A": {"Si": [1.91, 1.92], "N": [1.93], "Co": [1.94]}, "next_atom_beyond_those_A": 2.41, "Voronoi_volume_A3": 9.6, "Bader_charge_e": -1.44}, "top_over_its_two_ends_eV": {"r²SCAN": [0.54, 1.39]}, "top_over_the_lowest_form_eV": {"r²SCAN": 3.22}}], "lowest_route_along_[-101]": {"hops_in_a_repeat": 17, "repeat_A": {"[-101]": 1.88, "[1-21]": 9.77}, "highest_hop": 4, "migration_barrier_eV": {"r²SCAN": 3.22, "PBEsol": 2.98, "RPBE": 2.92}}, "lowest_route_along_[1-21]": {"hops_in_a_repeat": 17, "repeat_A": {"[-101]": 1.88, "[1-21]": 9.77}, "highest_hop": 4, "migration_barrier_eV": {"r²SCAN": 3.22, "PBEsol": 2.98, "RPBE": 2.92}}}], "result": {"in the perfect crystal": {"migration_barrier_eV": {"r²SCAN": 1.52, "PBEsol": 1.54, "RPBE": 1.18}}, "along [-101]": {"migration_barrier_eV": {"r²SCAN": 3.22, "PBEsol": 2.98, "RPBE": 2.92}}, "along [1-21]": {"migration_barrier_eV": {"r²SCAN": 3.22, "PBEsol": 2.98, "RPBE": 2.92}}, "segregation_energy_eV_negative_if_bound": {"r²SCAN": -2.45, "PBEsol": -2.25, "RPBE": -2.46}, "easiest_top_over_the_lowest_state_in_the_perfect_crystal_eV": {"r²SCAN": 0.78, "PBEsol": 0.73, "RPBE": 0.46}, "easiest_direction_less_the_perfect_crystal_eV": {"r²SCAN": 1.71, "PBEsol": 1.45, "RPBE": 1.74}, "agreement": "The methods agree on the sign. In r²SCAN, PBEsol and RPBE the migration barrier is higher along the interface. They span 0.29 eV, or 17% of the largest.", "with_the_segregation_energy_counted": {"about": "That difference plus the segregation energy is the change in the activation energy of the flux that this defect carries, while it's dilute and in equilibrium with the perfect crystal. A strongly bound one soon fills its sites, and then gains less. Another defect may carry more.", "easiest_direction_less_the_perfect_crystal_eV": {"r²SCAN": -0.74, "PBEsol": -0.81, "RPBE": -0.72}, "agreement": "The methods agree on the sign. In r²SCAN, PBEsol and RPBE that flux has a lower activation energy along the interface. They span 0.09 eV, or 11% of the largest."}, "log10_rates": {"about": "The common logarithm of (kT/h) exp(−E/kT), per second, with that migration barrier as E. The prefactor is assumed, and entropies and correlation are left out, so it may be off by a few powers of ten. It's for a defect that is already there.", "at_100_C": {"easiest direction": {"r²SCAN": -30.6, "PBEsol": -27.4, "RPBE": -26.5, "spread": 4.1}, "perfect crystal": {"r²SCAN": -7.6, "PBEsol": -7.9, "RPBE": -3.0, "spread": 4.9}}, "at_400_C": {"easiest direction": {"r²SCAN": -11.0, "PBEsol": -9.2, "RPBE": -8.7, "spread": 2.3}, "perfect crystal": {"r²SCAN": 1.8, "PBEsol": 1.6, "RPBE": 4.3, "spread": 2.7}}}}, "structures": {"of": "C as an interstitial, at the interface, relaxed in r²SCAN", "cell_A": [[9.3964, 3.255, 0.0], [-7.5171, 6.51, 0.0], [-0.7754, 0.2275, 25.0582]], "interface_at_z_A": 12.53, "symbols": "Si Si Si Si Si Si Si Co Co Co Co Co Co Co Si Si Si Si Si Si Si Ta Ta Ta Ta Ta Ta Ta Ta Ta Ta Ta Ta N N N N N N N N N N N N Si Si Si Si Si Si Si Co Co Co Co Co Co Co Si Si Si Si Si Si Si Si Si Si Si Si Si Si Co Co Co Co Co Co Co Si Si Si Si Si Si Si Si Si Si Si Si Si Si Co Co Co Co Co Co Co Si Si Si Si Si Si Si Si Si Si Si Si Si Si Co Co Co Co Co Co Co Si Si Si Si Si Si Si N N N N N N N N N N N N Ta Ta Ta Ta Ta Ta Ta Ta Ta Ta Ta Ta N N N N N N N N N N N N Ta Ta Ta Ta Ta Ta Ta Ta Ta Ta Ta Ta N N N N N N N N N N N N C", "lowest_form_A": [[-0.59, 0.9, 23.2], [-2.21, 4.07, 23.35], [-4.24, 7.51, 22.83], [1.65, 4.19, 22.98], [0.08, 7.57, 22.54], [5.31, 4.47, 23.31], [3.68, 7.44, 23.27], [6.92, 2.9, 23.79], [-4.01, 3.24, 24.41], [-6.06, 6.5, 23.66], [-0.22, 3.02, 23.9], [-2.21, 6.38, 23.61], [3.49, 3.05, 23.75], [1.75, 6.31, 23.8], [-2.16, 1.92, 24.7], [-4.09, 5.49, 24.52], [1.62, 2.03, 24.68], [-0.27, 5.27, 24.54], [-2.31, 8.39, 24.72], [3.48, 5.18, 24.72], [1.52, 8.48, 24.53], [0.34, 1.65, 20.4], [-3.5, 4.88, 20.4], [-2.52, 2.18, 20.39], [0.32, 9.25, 20.28], [-6.31, 5.42, 20.39], [4.04, 5.92, 20.4], [5.02, 3.21, 20.4], [1.24, 6.48, 20.29], [2.19, 3.77, 20.4], [-4.4, 7.58, 20.32], [-1.62, 7.06, 20.34], [-0.64, 4.39, 20.41], [-1.22, 1.07, 21.62], [-5.1, 4.27, 21.66], [5.32, 4.85, 21.65], [-1.12, 8.68, 21.72], [1.47, 8.1, 21.56], [2.38, 5.4, 21.76], [3.46, 2.63, 21.77], [-0.35, 6.09, 21.67], [0.6, 3.31, 21.8], [-5.9, 7.04, 21.73], [-3.16, 6.54, 21.75], [-2.22, 3.82, 21.66], [-5.23, 6.06, 0.99], [0.45, 2.77, 1.11], [-1.4, 6.02, 0.98], [4.18, 2.78, 1.09], [2.32, 6.04, 1.03], [0.39, 9.24, 1.05], [6.03, 5.92, 1.45], [2.3, 8.21, 1.76], [-1.44, 1.63, 1.9], [-3.32, 4.91, 1.69], [2.32, 1.66, 1.87], [0.44, 4.95, 1.78], [-1.49, 8.15, 1.87], [4.13, 4.9, 1.94], [0.45, 0.58, 2.64], [-1.43, 3.85, 2.62], [-3.35, 7.06, 2.62], [2.26, 3.82, 2.67], [0.43, 7.11, 2.57], [6.04, 3.78, 2.71], [4.14, 7.13, 2.62], [-3.36, 4.91, 4.08], [2.27, 1.66, 4.16], [0.4, 4.9, 4.11], [-1.5, 8.17, 4.17], [4.12, 4.9, 4.22], [2.3, 8.19, 4.1], [-1.5, 1.62, 4.2], [4.17, 7.1, 4.89], [0.39, 0.58, 4.96], [-1.49, 3.79, 4.9], [-3.39, 7.07, 4.92], [2.24, 3.8, 4.97], [0.43, 7.09, 4.84], [5.99, 3.82, 5.0], [-5.27, 5.99, 5.72], [0.38, 2.72, 5.76], [-1.46, 6.0, 5.51], [4.12, 2.73, 5.76], [2.28, 6.01, 5.65], [0.38, 9.25, 5.67], [6.02, 5.98, 5.74], [-1.51, 3.76, 7.17], [-3.48, 7.14, 7.19], [2.25, 3.77, 7.25], [0.42, 7.12, 7.12], [5.95, 3.82, 7.29], [4.11, 7.05, 7.17], [0.35, 0.58, 7.26], [5.96, 6.0, 8.15], [-5.33, 5.95, 8.08], [0.33, 2.75, 8.17], [-1.51, 6.05, 7.74], [4.06, 2.71, 8.16], [2.3, 5.97, 7.95], [0.35, 9.24, 7.97], [-3.32, 4.97, 8.31], [2.2, 1.58, 8.93], [0.35, 5.0, 8.41], [-1.52, 8.12, 8.72], [4.06, 4.84, 8.9], [2.15, 8.08, 8.8], [-1.56, 1.59, 8.85], [0.32, 2.36, 10.44], [-1.62, 5.86, 10.02], [4.1, 2.49, 10.45], [2.14, 5.82, 10.22], [0.28, 9.14, 10.2], [5.91, 5.67, 10.4], [-5.57, 5.84, 10.34], [-1.58, 1.39, 11.2], [-3.58, 4.68, 10.4], [2.16, 1.32, 11.31], [0.18, 4.55, 10.52], [-1.49, 7.98, 11.05], [4.0, 4.82, 11.36], [1.89, 7.88, 11.18], [-1.78, 3.75, 11.54], [-3.38, 6.61, 11.56], [1.58, 4.1, 12.12], [0.09, 6.45, 11.66], [6.01, 3.61, 12.0], [4.09, 7.07, 11.63], [-7.41, 6.63, 12.22], [-1.18, 1.05, 13.15], [-5.04, 4.28, 13.26], [5.28, 4.74, 13.16], [-1.28, 8.74, 13.12], [1.61, 8.26, 13.14], [2.4, 5.3, 13.27], [3.42, 2.74, 13.33], [-0.29, 6.02, 13.28], [0.67, 3.3, 13.38], [-6.02, 7.1, 13.19], [-3.16, 6.49, 13.26], [-2.13, 3.82, 13.23], [0.3, 1.67, 14.58], [-3.46, 4.86, 14.52], [-2.51, 2.16, 14.49], [0.3, 9.22, 14.51], [-6.24, 5.41, 14.55], [4.06, 5.91, 14.52], [4.99, 3.22, 14.59], [1.27, 6.55, 14.53], [2.18, 3.79, 14.7], [-4.42, 7.57, 14.54], [-1.58, 7.08, 14.51], [-0.63, 4.37, 14.57], [-1.27, 1.1, 16.01], [-5.02, 4.31, 16.01], [5.32, 4.88, 16.02], [-1.26, 8.67, 16.02], [1.57, 8.15, 16.01], [2.51, 5.44, 16.05], [3.44, 2.69, 16.07], [-0.32, 5.98, 16.01], [0.6, 3.26, 16.09], [-5.97, 7.06, 16.03], [-3.15, 6.5, 16.0], [-2.21, 3.79, 16.01], [0.3, 1.63, 17.48], [-3.46, 4.87, 17.45], [-2.52, 2.17, 17.45], [0.3, 9.23, 17.43], [-6.27, 5.42, 17.45], [4.07, 5.96, 17.47], [5.01, 3.25, 17.47], [1.24, 6.51, 17.44], [2.18, 3.79, 17.51], [-4.4, 7.58, 17.45], [-1.58, 7.05, 17.44], [-0.65, 4.34, 17.48], [-1.26, 1.11, 18.88], [-5.04, 4.33, 18.91], [5.32, 4.87, 18.92], [-1.26, 8.67, 18.87], [1.56, 8.14, 18.84], [2.5, 5.41, 18.9], [3.44, 2.7, 18.91], [-0.34, 5.98, 18.87], [0.61, 3.27, 18.93], [-5.97, 7.04, 18.9], [-3.16, 6.49, 18.88], [-2.21, 3.81, 18.92], [3.08, 3.01, 12.0]], "top_of_the_easiest_route_A": [[-0.59, 0.9, 23.2], [-2.21, 4.07, 23.35], [-4.24, 7.51, 22.83], [1.65, 4.19, 22.98], [0.08, 7.57, 22.54], [5.31, 4.47, 23.31], [3.68, 7.44, 23.27], [6.92, 2.9, 23.79], [-4.01, 3.24, 24.41], [-6.06, 6.5, 23.66], [-0.22, 3.02, 23.9], [-2.21, 6.38, 23.61], [3.49, 3.05, 23.75], [1.75, 6.31, 23.8], [-2.16, 1.92, 24.7], [-4.09, 5.49, 24.52], [1.62, 2.03, 24.68], [-0.27, 5.27, 24.54], [-2.31, 8.39, 24.72], [3.48, 5.18, 24.72], [1.52, 8.48, 24.53], [0.34, 1.65, 20.4], [-3.5, 4.88, 20.4], [-2.52, 2.18, 20.39], [0.32, 9.25, 20.28], [-6.31, 5.42, 20.39], [4.04, 5.92, 20.4], [5.02, 3.21, 20.4], [1.24, 6.48, 20.29], [2.19, 3.77, 20.4], [-4.4, 7.58, 20.32], [-1.62, 7.06, 20.34], [-0.64, 4.39, 20.41], [-1.22, 1.07, 21.62], [-5.1, 4.27, 21.66], [5.32, 4.85, 21.65], [-1.12, 8.68, 21.72], [1.47, 8.1, 21.56], [2.38, 5.4, 21.76], [3.46, 2.63, 21.77], [-0.35, 6.09, 21.67], [0.6, 3.31, 21.8], [-5.9, 7.04, 21.73], [-3.16, 6.54, 21.75], [-2.22, 3.82, 21.66], [-5.19, 6.07, 0.99], [0.5, 2.78, 1.1], [-1.36, 6.02, 0.98], [4.24, 2.79, 1.09], [2.37, 6.05, 1.03], [0.44, 9.25, 1.04], [6.12, 5.93, 1.46], [2.36, 8.22, 1.76], [-1.36, 1.64, 1.89], [-3.27, 4.91, 1.7], [2.39, 1.68, 1.86], [0.49, 4.96, 1.78], [-1.42, 8.16, 1.87], [4.21, 4.92, 1.92], [0.53, 0.59, 2.63], [-1.35, 3.87, 2.61], [-3.28, 7.07, 2.6], [2.34, 3.85, 2.64], [0.5, 7.11, 2.6], [6.13, 3.79, 2.68], [4.21, 7.14, 2.63], [-3.23, 4.94, 4.08], [2.4, 1.7, 4.16], [0.53, 4.95, 4.11], [-1.34, 8.18, 4.17], [4.29, 4.94, 4.21], [2.41, 8.2, 4.11], [-1.34, 1.68, 4.18], [4.29, 7.13, 4.92], [0.53, 0.6, 4.92], [-1.34, 3.86, 4.89], [-3.22, 7.1, 4.88], [2.4, 3.88, 4.94], [0.55, 7.1, 4.89], [6.18, 3.84, 4.95], [-5.09, 6.05, 5.66], [0.53, 2.78, 5.69], [-1.34, 6.03, 5.64], [4.29, 2.77, 5.68], [2.43, 6.04, 5.72], [0.55, 9.26, 5.69], [6.18, 6.03, 5.67], [-1.31, 3.85, 7.17], [-3.19, 7.17, 7.17], [2.45, 3.89, 7.22], [0.54, 7.08, 7.16], [6.24, 3.83, 7.21], [4.35, 7.11, 7.2], [0.56, 0.63, 7.19], [6.24, 6.0, 7.99], [-5.04, 6.1, 7.97], [0.57, 2.76, 8.01], [-1.35, 6.02, 7.94], [4.34, 2.83, 7.98], [2.43, 6.05, 8.09], [0.58, 9.2, 8.03], [-3.19, 4.92, 8.64], [2.5, 1.8, 8.78], [0.52, 4.92, 8.68], [-1.36, 8.18, 8.73], [4.38, 4.96, 8.78], [2.57, 8.26, 8.55], [-1.26, 1.68, 8.76], [0.63, 2.79, 10.32], [-1.4, 5.99, 10.22], [4.44, 2.92, 10.29], [2.59, 5.63, 10.32], [0.38, 9.45, 10.22], [6.35, 5.91, 10.24], [-4.93, 6.23, 10.18], [-1.15, 1.59, 11.15], [-3.34, 4.83, 10.85], [2.64, 1.84, 11.11], [0.51, 5.04, 10.9], [-1.26, 8.19, 11.05], [4.54, 5.08, 11.23], [1.23, 7.42, 10.1], [-1.38, 3.83, 11.67], [-3.12, 7.02, 11.62], [2.04, 3.83, 12.24], [0.36, 7.11, 12.13], [6.46, 3.81, 12.19], [4.02, 7.36, 11.65], [-6.78, 6.91, 11.67], [-1.41, 1.08, 13.13], [-5.06, 4.32, 13.31], [5.31, 4.81, 13.12], [-1.27, 8.75, 13.09], [1.48, 8.05, 13.15], [2.44, 5.28, 13.31], [3.25, 2.73, 13.19], [-0.28, 6.0, 13.27], [0.66, 3.29, 13.33], [-6.11, 7.02, 13.26], [-3.17, 6.54, 13.26], [-2.16, 3.83, 13.23], [0.23, 1.65, 14.53], [-3.47, 4.88, 14.52], [-2.55, 2.2, 14.53], [0.28, 9.22, 14.51], [-6.32, 5.39, 14.56], [4.05, 5.91, 14.52], [4.92, 3.22, 14.5], [1.27, 6.46, 14.6], [2.15, 3.76, 14.72], [-4.47, 7.59, 14.51], [-1.6, 7.07, 14.53], [-0.64, 4.37, 14.57], [-1.3, 1.09, 16.01], [-5.04, 4.32, 16.01], [5.28, 4.86, 16.01], [-1.29, 8.68, 16.0], [1.53, 8.13, 16.02], [2.5, 5.41, 16.08], [3.42, 2.68, 16.06], [-0.34, 5.97, 16.04], [0.57, 3.24, 16.08], [-6.01, 7.05, 16.01], [-3.17, 6.5, 16.0], [-2.22, 3.8, 16.02], [0.28, 1.62, 17.47], [-3.48, 4.87, 17.46], [-2.54, 2.17, 17.46], [0.28, 9.22, 17.42], [-6.29, 5.42, 17.45], [4.05, 5.96, 17.47], [4.99, 3.25, 17.46], [1.23, 6.5, 17.46], [2.17, 3.78, 17.51], [-4.42, 7.58, 17.44], [-1.6, 7.05, 17.44], [-0.67, 4.34, 17.48], [-1.27, 1.1, 18.88], [-5.05, 4.33, 18.91], [5.31, 4.86, 18.91], [-1.27, 8.68, 18.87], [1.54, 8.14, 18.85], [2.49, 5.4, 18.9], [3.44, 2.7, 18.9], [-0.35, 5.97, 18.88], [0.6, 3.26, 18.93], [-5.99, 7.04, 18.89], [-3.16, 6.49, 18.88], [-2.22, 3.81, 18.92], [2.35, 8.28, 11.44]]}, "notes_on_the_results": {"doubts": ["For C as an interstitial, in the perfect crystal: its lowest form has an atom on another element's site, and might come apart. Such forms weren't sought systematically, so other cells may have one that was missed. In r²SCAN, at the relaxations' settings, it lies 0.82 eV under the lowest relaxed form with none, from which its barriers would be that much lower. Its routes don't pass that form, so its barriers assume equilibrium between the forms, and leaving it may take more.", "For C as an interstitial, in the perfect crystal: its lowest form also has Co of the clean cell over 0.7 Å from any site, as when the guest pushes an atom aside or takes its place."]}, "run_times": ["search for forms and paths on the learned potential PET-MAD, 2 runs (97 to 190 atoms): 3 to 10,184 s each on 16 vCPUs (AMD EPYC, Intel Xeon).", "r²SCAN relaxations of forms, paths and saddles in the DFT code, 15 runs (190 atoms): 20 to 385 s each on one H100.", "force constants on the learned potential PET-MAD, from which DFT's optimiser starts, 10 runs (190 atoms): 68 to 385 s each on 8 vCPUs (AMD EPYC, Intel Xeon).", "search for forms and paths on the learned potential PET-MAD, 18 runs (97 to 190 atoms): 2 to 2,879 s each on 8 vCPUs (AMD EPYC, Intel Xeon).", "r²SCAN single point, with a search for lower electronic states, in the DFT code, 11 runs (190 atoms): 74 to 92 s each on one H100.", "PBEsol stresses of the perfect crystal, for its lattice, in the DFT code (3 atoms): 6 s on 16 vCPUs (AMD EPYC).", "PBEsol single point, with a search for lower electronic states, in the DFT code, 4 runs (189 to 190 atoms): 29 to 37 s each on one H100.", "RPBE stresses of the perfect crystal, for its lattice, in the DFT code (3 atoms): 6 s on 16 vCPUs (AMD EPYC).", "RPBE single point, with a search for lower electronic states, in the DFT code, 3 runs (190 atoms): 35 to 37 s each on one H100.", "r²SCAN single point, with a search for lower electronic states, in the DFT code (189 atoms): 76 s on one H200.", "RPBE single point, with a search for lower electronic states, in the DFT code (189 atoms): 30 s on one H200.", "r²SCAN relaxations of forms, paths and saddles in the DFT code, 9 runs (97 atoms): 92 to 2,736 s each on 8 vCPUs (AMD EPYC, AMD EPYC 9755, Intel Xeon).", "r²SCAN single point, with a search for lower electronic states, in the DFT code, 5 runs (96 to 97 atoms): 316 to 971 s each on 8 vCPUs (AMD EPYC, AMD EPYC 9755, Intel Xeon).", "PBEsol single point, with a search for lower electronic states, in the DFT code, 3 runs (96 to 97 atoms): 161 to 219 s each on 8 vCPUs (AMD EPYC, Intel Xeon).", "RPBE single point, with a search for lower electronic states, in the DFT code, 3 runs (96 to 97 atoms): 174 to 276 s each on 8 vCPUs (AMD EPYC, AMD EPYC 9755)."]}